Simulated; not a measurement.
{"formula": "Y3NiPt2Sn3", "space_group": "P-62m", "property": "plasma frequency and Fermi velocity", "method": {"name": "r²SCAN", "program": "The DFT code and BoltzTraP2 26.3.1", "known_error": "In our tests on 28 metals, its plasma frequencies missed the measured ones by 13% in the median and were mostly too high, most of all in the magnets Fe and FeSn, at 1.7 and 2.6 times the measured."}, "notes": ["BoltzTraP2 interpolated the bands from 108 irreducible k-points. The sums over the Fermi surface are at 300 K, without spin–orbit coupling. The plasma frequency is Drude's, unscreened. All electrons are taken to have one mean free path λ, which isn't calculated. Correlations that make electrons heavier are left out."], "structure": {"cell": {"a": 7.459, "c": 3.916}, "sites": [["Y", "3f", 0.4054, 0, 0], ["Ni", "1a", 0, 0, 0], ["Pt", "2d", "1/3", "2/3", 0.5], ["Sn", "3g", 0.7525, 0, 0.5]], "relaxed_in": "r²SCAN", "starting_structure": "a guess, made by putting other elements into another crystal's structure, and relaxing or resizing it with learned potentials"}, "values": {"plasma_frequency_eV": 3.04, "rms_fermi_velocity_1e5_m_per_s": 5.13, "resistivity_times_mean_free_path_1e-16_ohm_m2": 28.0, "lowest_plasma_frequency_eV": 2.47, "highest_plasma_frequency_eV": 3.94, "resistivity_times_mean_free_path_along_best_axis_1e-16_ohm_m2": 17.0, "resistivity_times_mean_free_path_along_worst_axis_1e-16_ohm_m2": 41.4}, "ground_state": {"method": "r²SCAN", "program": "dft", "energy_above_hull_meV_per_atom": 0, "magnetic_order": "none"}, "notes_on_the_results": {"notes": ["The plasma frequency is 2.47 eV in the ab plane and 3.94 along c, with a root mean square of 3.04. On their own k-mesh, these sums have 0.28 states per eV and atom at the Fermi level.", "The resistivity times λ is 41.4 × 10⁻¹⁶ Ω m² in the ab plane and 17.0 along c, with a harmonic mean of 28.0."]}, "run_times": {"this_property": ["r²SCAN single point with band energies, 2 runs (9 atoms, 270 k-points): 28 s (bands at 56 k-points) and 38 s (bands at 108 k-points) on 4 vCPUs (AMD EPYC).", "r²SCAN single point with band energies (9 atoms, 270 k-points, bands at 320 k-points): 29 s on 16 vCPUs (AMD EPYC).", "BoltzTraP2, band interpolation and Boltzmann transport, 2 runs (9 atoms): 5 s (6 bands, 56 irreducible k-points) and 5 s (7 bands, 108 irreducible k-points) on 4 vCPUs (AMD EPYC).", "Together these used 13 vCPU-minutes."]}}